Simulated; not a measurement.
{"series": "On bare wurtzite ZnO(10-10), a reagent hands one F to one Zn atom, while the rest of it bonds to an O atom", "what_changes": "the reagent", "about": "These values are gathered from the members' own records, and the series may have further members that aren't given here. A pair of members is compared in the methods that have both. The methods disagree on it if two put it in opposite orders, each by more than any stated margin, and it's otherwise too close to tell if one is within that margin. Signs are counted likewise. A percentage is null where the mean size is within the margin. Agreement between methods doesn't show that they're right.", "quantities": [{"quantity": "the barrier from the lowest earlier minimum on the surface to the saddle, in eV", "methods_and_checks": ["A model of a step in thermal atomic layer etching. Materials and reagents are varied systematically, so this pair needn't be a known or workable etch. A star marks what is bound to the surface. Each gas is the one written molecule, though some would condense or form dimers, as those of Al and Ga do strongly. Plane-wave PAW DFT on slabs in the DFT code, with no zero-point terms. A learned potential proposed the structures, r²SCAN+rVV10 converged them, and any other method is a single point on those. This sort of step hasn't been checked against measurements on surfaces. RPBE has no dispersion term, so can put a state that dispersion binds, as it does a large adsorbed molecule, far too high. The methods' agreement is therefore also counted without it. A search with twice the effort and another seed led DFT to a highest saddle or a product over 0.1 eV lower in 8 of 28 repeated cases (by up to 1.19 eV), and to another sort of outcome in 3. On bare oxides alone, it found a lower one in 4 of 7. Products in which the halogen has also taken the site of one of the surface's O weren't sought, so the series leave out the few that turned up. "], "members": [{"member": "BF₃", "note": "O* + BF₃ → O–BF₂* + F*. B goes to a bridging O of the same Zn atom. The B–O bond is already made at the path's start, so its saddle is only a later part's, and an earlier one may lie higher. Its own record lists a doubt.", "r²SCAN+rVV10": 0.5, "HSE06-D3(BJ)": 0.58, "rev-vdW-DF2": 0.46, "RPBE": 0.37, "ωB97M-V": 0.5}, {"member": "CF₄", "note": "O* + CF₄ → O–CF₃* + F*. C goes to a bridging O of the same Zn atom.", "r²SCAN+rVV10": 2.16, "HSE06-D3(BJ)": 2.52, "rev-vdW-DF2": 2.03, "RPBE": 2.32, "ωB97M-V": 2.46}, {"member": "COF₂", "note": "O* + COF₂ → O–COF* + F*. C goes to a bridging O of the same Zn atom. The C–O bond forms before the path's start. Any barrier on the way into that adduct is unknown.", "r²SCAN+rVV10": 0.14, "HSE06-D3(BJ)": 0.25, "rev-vdW-DF2": 0.15, "RPBE": 0.2, "ωB97M-V": 0.18}, {"member": "GeF₄", "note": "O* + GeF₄ → O–GeF₃* + F*. Ge goes to a bridging O that isn't bonded to that Zn atom. The Ge–O bond is already made at the path's start, so its saddle is only a later part's, and an earlier one may lie higher. Its own record lists a doubt.", "r²SCAN+rVV10": 0.75, "HSE06-D3(BJ)": 0.88, "rev-vdW-DF2": 0.69, "RPBE": 0.73, "ωB97M-V": 0.73}, {"member": "MoF₆", "note": "O* + MoF₆ → O–MoF₅* + F*. Mo goes to a bridging O that isn't bonded to that Zn atom. The Mo–O bond is already made at the path's start, and its forming may have a barrier. Its own record lists a doubt. Its saddle is very loose, or another motion's.", "r²SCAN+rVV10": 0.36, "HSE06-D3(BJ)": 0.34, "rev-vdW-DF2": 0.24, "RPBE": 0.06}, {"member": "NbF₅", "note": "O* + NbF₅ → O–NbF₄* + F*. Nb goes to a bridging O of the same Zn atom. The Nb–O bond is already made at the path's start, and its forming may have a barrier.", "r²SCAN+rVV10": 0.59, "HSE06-D3(BJ)": 0.55, "rev-vdW-DF2": 0.54, "RPBE": 0.43, "ωB97M-V": 0.6}, {"member": "PF₅", "note": "O* + PF₅ → O–PF₄* + F*. P goes to a bridging O that isn't bonded to that Zn atom. The P–O bond forms before the path's start. Any barrier on the way into that adduct is unknown.", "r²SCAN+rVV10": 0.45, "HSE06-D3(BJ)": 0.53, "rev-vdW-DF2": 0.38, "RPBE": 0.27, "ωB97M-V": 0.48}, {"member": "SF₄", "note": "O* + SF₄ → O–SF₃* + F*. S goes to a bridging O that isn't bonded to that Zn atom. The S–O bond forms before the path's start. DFT relaxed the hovering gas straight into that adduct.", "r²SCAN+rVV10": 0.07, "HSE06-D3(BJ)": 0.03, "rev-vdW-DF2": 0.08, "RPBE": 0.04, "ωB97M-V": -0.05}, {"member": "SOF₂", "note": "O* + SOF₂ → O–SOF* + F*. S goes to a bridging O of the same Zn atom.", "r²SCAN+rVV10": 0.43, "HSE06-D3(BJ)": 0.56, "rev-vdW-DF2": 0.41, "RPBE": 0.55, "ωB97M-V": 0.57}, {"member": "SiF₄", "note": "O* + SiF₄ → O–SiF₃* + F*. Si goes to a bridging O that isn't bonded to that Zn atom. The Si–O bond is already made at the path's start, so its saddle is only a later part's, and an earlier one may lie higher. Its own record lists a doubt.", "r²SCAN+rVV10": 0.48, "HSE06-D3(BJ)": 0.55, "rev-vdW-DF2": 0.42, "RPBE": 0.37, "ωB97M-V": 0.47}, {"member": "TaF₅", "note": "O* + TaF₅ → O–TaF₄* + F*. Ta goes to a bridging O that isn't bonded to that Zn atom. The Ta–O bond is already made at the path's start, and its forming may have a barrier. Its own record lists a doubt. Its saddle is very loose, or another motion's.", "r²SCAN+rVV10": 1.0, "HSE06-D3(BJ)": 0.95, "rev-vdW-DF2": 0.87, "RPBE": 0.66, "ωB97M-V": 1.02}, {"member": "TiF₄", "note": "O* + TiF₄ → O–TiF₃* + F*. Ti goes to a bridging O that isn't bonded to that Zn atom. The Ti–O bond is already made at the path's start, and its forming may have a barrier. The ligand lands beside the reacting atom. Its own record lists a doubt. Its saddle is very loose, or another motion's.", "r²SCAN+rVV10": 0.91, "HSE06-D3(BJ)": 0.83, "rev-vdW-DF2": 0.83, "RPBE": 0.66, "ωB97M-V": 0.91}, {"member": "WOF₄", "note": "O* + WOF₄ → O–WOF₃* + F*. W goes to a bridging O that isn't bonded to that Zn atom. The W–O bond is already made at the path's start, and its forming may have a barrier. No path was converged up to one of its minima, so a higher saddle may lie there. Its own record lists a doubt.", "r²SCAN+rVV10": 0.64, "HSE06-D3(BJ)": 0.56, "rev-vdW-DF2": 0.63, "RPBE": 0.48, "ωB97M-V": 0.52}], "agreement": {"margin": 0.03, "all methods but RPBE": {"on_each_member's_sign": {"agree": 12, "disagree": 1}, "on_each_pair's_order": {"agree": 62, "disagree": 5, "too_close_to_tell": 11}}, "all methods": {"on_each_member's_sign": {"agree": 12, "disagree": 1}, "on_each_pair's_order": {"agree": 58, "disagree": 8, "too_close_to_tell": 12}}, "HSE06-D3(BJ) against r²SCAN+rVV10": {"on_each_member's_sign": {"agree": 12, "disagree": 0, "too_close_to_tell": 1}, "on_each_pair's_order": {"agree": 63, "disagree": 1, "too_close_to_tell": 14}, "mean_difference": 0.05, "mean_absolute_difference_as_percent_of_the_mean_size": 15.0, "mean_absolute_difference_in_changes_between_members_as_percent_of_their_mean_size": 25.4}, "rev-vdW-DF2 against r²SCAN+rVV10": {"on_each_member's_sign": {"agree": 13, "disagree": 0}, "on_each_pair's_order": {"agree": 74, "disagree": 0, "too_close_to_tell": 4}, "mean_difference": -0.0577, "mean_absolute_difference_as_percent_of_the_mean_size": 9.3, "mean_absolute_difference_in_changes_between_members_as_percent_of_their_mean_size": 10.9}, "ωB97M-V against r²SCAN+rVV10": {"on_each_member's_sign": {"agree": 11, "disagree": 1}, "on_each_pair's_order": {"agree": 56, "disagree": 4, "too_close_to_tell": 6}, "mean_difference": 0.0225, "mean_absolute_difference_as_percent_of_the_mean_size": 10.0, "mean_absolute_difference_in_changes_between_members_as_percent_of_their_mean_size": 21.2}, "RPBE against r²SCAN+rVV10": {"on_each_member's_sign": {"agree": 13, "disagree": 0}, "on_each_pair's_order": {"agree": 66, "disagree": 7, "too_close_to_tell": 5}, "mean_difference": -0.103, "mean_absolute_difference_as_percent_of_the_mean_size": 23.8, "mean_absolute_difference_in_changes_between_members_as_percent_of_their_mean_size": 34.8}}}, {"quantity": "the largest rise on the whole way from the reactants to the products, any desorption included, in eV", "methods_and_checks": ["A model of a step in thermal atomic layer etching. Materials and reagents are varied systematically, so this pair needn't be a known or workable etch. A star marks what is bound to the surface. Each gas is the one written molecule, though some would condense or form dimers, as those of Al and Ga do strongly. Plane-wave PAW DFT on slabs in the DFT code, with no zero-point terms. A learned potential proposed the structures, r²SCAN+rVV10 converged them, and any other method is a single point on those. This sort of step hasn't been checked against measurements on surfaces. RPBE has no dispersion term, so can put a state that dispersion binds, as it does a large adsorbed molecule, far too high. The methods' agreement is therefore also counted without it. A search with twice the effort and another seed led DFT to a highest saddle or a product over 0.1 eV lower in 8 of 28 repeated cases (by up to 1.19 eV), and to another sort of outcome in 3. On bare oxides alone, it found a lower one in 4 of 7. Products in which the halogen has also taken the site of one of the surface's O weren't sought, so the series leave out the few that turned up. "], "members": [{"member": "BF₃", "note": "O* + BF₃ → O–BF₂* + F*. B goes to a bridging O of the same Zn atom. The B–O bond is already made at the path's start, so its saddle is only a later part's, and an earlier one may lie higher. Its own record lists a doubt.", "r²SCAN+rVV10": 0.5, "HSE06-D3(BJ)": 0.58, "rev-vdW-DF2": 0.46, "RPBE": 0.37, "ωB97M-V": 0.5}, {"member": "CF₄", "note": "O* + CF₄ → O–CF₃* + F*. C goes to a bridging O of the same Zn atom.", "r²SCAN+rVV10": 2.16, "HSE06-D3(BJ)": 2.52, "rev-vdW-DF2": 2.03, "RPBE": 2.5, "ωB97M-V": 2.46}, {"member": "COF₂", "note": "O* + COF₂ → O–COF* + F*. C goes to a bridging O of the same Zn atom. The C–O bond forms before the path's start. Any barrier on the way into that adduct is unknown.", "r²SCAN+rVV10": 0.14, "HSE06-D3(BJ)": 0.25, "rev-vdW-DF2": 0.15, "RPBE": 0.2, "ωB97M-V": 0.18}, {"member": "GeF₄", "note": "O* + GeF₄ → O–GeF₃* + F*. Ge goes to a bridging O that isn't bonded to that Zn atom. The Ge–O bond is already made at the path's start, so its saddle is only a later part's, and an earlier one may lie higher. Its own record lists a doubt.", "r²SCAN+rVV10": 0.75, "HSE06-D3(BJ)": 0.88, "rev-vdW-DF2": 0.69, "RPBE": 0.73, "ωB97M-V": 0.73}, {"member": "MoF₆", "note": "O* + MoF₆ → O–MoF₅* + F*. Mo goes to a bridging O that isn't bonded to that Zn atom. The Mo–O bond is already made at the path's start, and its forming may have a barrier. Its own record lists a doubt. Its saddle is very loose, or another motion's.", "r²SCAN+rVV10": 0.36, "HSE06-D3(BJ)": 0.34, "rev-vdW-DF2": 0.24, "RPBE": 0.06}, {"member": "NbF₅", "note": "O* + NbF₅ → O–NbF₄* + F*. Nb goes to a bridging O of the same Zn atom. The Nb–O bond is already made at the path's start, and its forming may have a barrier.", "r²SCAN+rVV10": 0.59, "HSE06-D3(BJ)": 0.55, "rev-vdW-DF2": 0.54, "RPBE": 0.43, "ωB97M-V": 0.6}, {"member": "PF₅", "note": "O* + PF₅ → O–PF₄* + F*. P goes to a bridging O that isn't bonded to that Zn atom. The P–O bond forms before the path's start. Any barrier on the way into that adduct is unknown.", "r²SCAN+rVV10": 0.45, "HSE06-D3(BJ)": 0.53, "rev-vdW-DF2": 0.38, "RPBE": 0.27, "ωB97M-V": 0.48}, {"member": "SF₄", "note": "O* + SF₄ → O–SF₃* + F*. S goes to a bridging O that isn't bonded to that Zn atom. The S–O bond forms before the path's start. DFT relaxed the hovering gas straight into that adduct.", "r²SCAN+rVV10": 0.07, "HSE06-D3(BJ)": 0.03, "rev-vdW-DF2": 0.08, "RPBE": 0.04, "ωB97M-V": 0.0}, {"member": "SOF₂", "note": "O* + SOF₂ → O–SOF* + F*. S goes to a bridging O of the same Zn atom.", "r²SCAN+rVV10": 0.43, "HSE06-D3(BJ)": 0.56, "rev-vdW-DF2": 0.41, "RPBE": 0.55, "ωB97M-V": 0.57}, {"member": "SiF₄", "note": "O* + SiF₄ → O–SiF₃* + F*. Si goes to a bridging O that isn't bonded to that Zn atom. The Si–O bond is already made at the path's start, so its saddle is only a later part's, and an earlier one may lie higher. Its own record lists a doubt.", "r²SCAN+rVV10": 0.48, "HSE06-D3(BJ)": 0.55, "rev-vdW-DF2": 0.42, "RPBE": 0.37, "ωB97M-V": 0.47}, {"member": "TaF₅", "note": "O* + TaF₅ → O–TaF₄* + F*. Ta goes to a bridging O that isn't bonded to that Zn atom. The Ta–O bond is already made at the path's start, and its forming may have a barrier. Its own record lists a doubt. Its saddle is very loose, or another motion's.", "r²SCAN+rVV10": 1.0, "HSE06-D3(BJ)": 0.95, "rev-vdW-DF2": 0.87, "RPBE": 0.66, "ωB97M-V": 1.02}, {"member": "TiF₄", "note": "O* + TiF₄ → O–TiF₃* + F*. Ti goes to a bridging O that isn't bonded to that Zn atom. The Ti–O bond is already made at the path's start, and its forming may have a barrier. The ligand lands beside the reacting atom. Its own record lists a doubt. Its saddle is very loose, or another motion's.", "r²SCAN+rVV10": 0.91, "HSE06-D3(BJ)": 0.83, "rev-vdW-DF2": 0.83, "RPBE": 0.66, "ωB97M-V": 0.91}, {"member": "WOF₄", "note": "O* + WOF₄ → O–WOF₃* + F*. W goes to a bridging O that isn't bonded to that Zn atom. The W–O bond is already made at the path's start, and its forming may have a barrier. No path was converged up to one of its minima, so a higher saddle may lie there. Its own record lists a doubt.", "r²SCAN+rVV10": 0.64, "HSE06-D3(BJ)": 0.56, "rev-vdW-DF2": 0.63, "RPBE": 0.48, "ωB97M-V": 0.52}], "agreement": {"margin": 0.03, "all methods but RPBE": {"on_each_member's_sign": {"agree": 12, "disagree": 0, "too_close_to_tell": 1}, "on_each_pair's_order": {"agree": 62, "disagree": 5, "too_close_to_tell": 11}}, "all methods": {"on_each_member's_sign": {"agree": 12, "disagree": 0, "too_close_to_tell": 1}, "on_each_pair's_order": {"agree": 58, "disagree": 8, "too_close_to_tell": 12}}, "HSE06-D3(BJ) against r²SCAN+rVV10": {"on_each_member's_sign": {"agree": 12, "disagree": 0, "too_close_to_tell": 1}, "on_each_pair's_order": {"agree": 63, "disagree": 1, "too_close_to_tell": 14}, "mean_difference": 0.05, "mean_absolute_difference_as_percent_of_the_mean_size": 15.0, "mean_absolute_difference_in_changes_between_members_as_percent_of_their_mean_size": 25.4}, "rev-vdW-DF2 against r²SCAN+rVV10": {"on_each_member's_sign": {"agree": 13, "disagree": 0}, "on_each_pair's_order": {"agree": 74, "disagree": 0, "too_close_to_tell": 4}, "mean_difference": -0.0577, "mean_absolute_difference_as_percent_of_the_mean_size": 9.3, "mean_absolute_difference_in_changes_between_members_as_percent_of_their_mean_size": 10.9}, "ωB97M-V against r²SCAN+rVV10": {"on_each_member's_sign": {"agree": 11, "disagree": 0, "too_close_to_tell": 1}, "on_each_pair's_order": {"agree": 56, "disagree": 4, "too_close_to_tell": 6}, "mean_difference": 0.0267, "mean_absolute_difference_as_percent_of_the_mean_size": 9.4, "mean_absolute_difference_in_changes_between_members_as_percent_of_their_mean_size": 19.9}, "RPBE against r²SCAN+rVV10": {"on_each_member's_sign": {"agree": 13, "disagree": 0}, "on_each_pair's_order": {"agree": 66, "disagree": 7, "too_close_to_tell": 5}, "mean_difference": -0.0892, "mean_absolute_difference_as_percent_of_the_mean_size": 25.9, "mean_absolute_difference_in_changes_between_members_as_percent_of_their_mean_size": 40.1}}}, {"quantity": "the saddle's energy from the gas, in eV", "methods_and_checks": ["A model of a step in thermal atomic layer etching. Materials and reagents are varied systematically, so this pair needn't be a known or workable etch. A star marks what is bound to the surface. Each gas is the one written molecule, though some would condense or form dimers, as those of Al and Ga do strongly. Plane-wave PAW DFT on slabs in the DFT code, with no zero-point terms. A learned potential proposed the structures, r²SCAN+rVV10 converged them, and any other method is a single point on those. This sort of step hasn't been checked against measurements on surfaces. RPBE has no dispersion term, so can put a state that dispersion binds, as it does a large adsorbed molecule, far too high. The methods' agreement is therefore also counted without it. A search with twice the effort and another seed led DFT to a highest saddle or a product over 0.1 eV lower in 8 of 28 repeated cases (by up to 1.19 eV), and to another sort of outcome in 3. On bare oxides alone, it found a lower one in 4 of 7. Products in which the halogen has also taken the site of one of the surface's O weren't sought, so the series leave out the few that turned up. "], "members": [{"member": "BF₃", "note": "O* + BF₃ → O–BF₂* + F*. B goes to a bridging O of the same Zn atom. The B–O bond is already made at the path's start, so its saddle is only a later part's, and an earlier one may lie higher. Its own record lists a doubt.", "r²SCAN+rVV10": -1.4, "HSE06-D3(BJ)": -1.27, "rev-vdW-DF2": -1.11, "RPBE": -0.54, "ωB97M-V": -1.46}, {"member": "CF₄", "note": "O* + CF₄ → O–CF₃* + F*. C goes to a bridging O of the same Zn atom.", "r²SCAN+rVV10": 1.82, "HSE06-D3(BJ)": 2.3, "rev-vdW-DF2": 1.83, "RPBE": 2.5, "ωB97M-V": 2.15}, {"member": "COF₂", "note": "O* + COF₂ → O–COF* + F*. C goes to a bridging O of the same Zn atom. The C–O bond forms before the path's start. Any barrier on the way into that adduct is unknown.", "r²SCAN+rVV10": -1.35, "HSE06-D3(BJ)": -1.16, "rev-vdW-DF2": -1.03, "RPBE": -0.25, "ωB97M-V": -1.35}, {"member": "GeF₄", "note": "O* + GeF₄ → O–GeF₃* + F*. Ge goes to a bridging O that isn't bonded to that Zn atom. The Ge–O bond is already made at the path's start, so its saddle is only a later part's, and an earlier one may lie higher. Its own record lists a doubt.", "r²SCAN+rVV10": -1.83, "HSE06-D3(BJ)": -1.64, "rev-vdW-DF2": -1.44, "RPBE": -0.59, "ωB97M-V": -1.87}, {"member": "MoF₆", "note": "O* + MoF₆ → O–MoF₅* + F*. Mo goes to a bridging O that isn't bonded to that Zn atom. The Mo–O bond is already made at the path's start, and its forming may have a barrier. Its own record lists a doubt. Its saddle is very loose, or another motion's.", "r²SCAN+rVV10": -2.02, "HSE06-D3(BJ)": -1.87, "rev-vdW-DF2": -1.51, "RPBE": -0.59}, {"member": "NbF₅", "note": "O* + NbF₅ → O–NbF₄* + F*. Nb goes to a bridging O of the same Zn atom. The Nb–O bond is already made at the path's start, and its forming may have a barrier.", "r²SCAN+rVV10": -2.44, "HSE06-D3(BJ)": -2.3, "rev-vdW-DF2": -1.81, "RPBE": -0.65, "ωB97M-V": -2.46}, {"member": "PF₅", "note": "O* + PF₅ → O–PF₄* + F*. P goes to a bridging O that isn't bonded to that Zn atom. The P–O bond forms before the path's start. Any barrier on the way into that adduct is unknown.", "r²SCAN+rVV10": -1.57, "HSE06-D3(BJ)": -1.45, "rev-vdW-DF2": -1.21, "RPBE": -0.34, "ωB97M-V": -1.66}, {"member": "SF₄", "note": "O* + SF₄ → O–SF₃* + F*. S goes to a bridging O that isn't bonded to that Zn atom. The S–O bond forms before the path's start. DFT relaxed the hovering gas straight into that adduct.", "r²SCAN+rVV10": -1.42, "HSE06-D3(BJ)": -1.24, "rev-vdW-DF2": -1.19, "RPBE": -0.42, "ωB97M-V": -1.35}, {"member": "SOF₂", "note": "O* + SOF₂ → O–SOF* + F*. S goes to a bridging O of the same Zn atom.", "r²SCAN+rVV10": -0.53, "HSE06-D3(BJ)": -0.35, "rev-vdW-DF2": -0.36, "RPBE": 0.41, "ωB97M-V": -0.34}, {"member": "SiF₄", "note": "O* + SiF₄ → O–SiF₃* + F*. Si goes to a bridging O that isn't bonded to that Zn atom. The Si–O bond is already made at the path's start, so its saddle is only a later part's, and an earlier one may lie higher. Its own record lists a doubt.", "r²SCAN+rVV10": -1.43, "HSE06-D3(BJ)": -1.37, "rev-vdW-DF2": -1.09, "RPBE": -0.36, "ωB97M-V": -1.52}, {"member": "TaF₅", "note": "O* + TaF₅ → O–TaF₄* + F*. Ta goes to a bridging O that isn't bonded to that Zn atom. The Ta–O bond is already made at the path's start, and its forming may have a barrier. Its own record lists a doubt. Its saddle is very loose, or another motion's.", "r²SCAN+rVV10": -2.13, "HSE06-D3(BJ)": -2.07, "rev-vdW-DF2": -1.58, "RPBE": -0.53, "ωB97M-V": -2.23}, {"member": "TiF₄", "note": "O* + TiF₄ → O–TiF₃* + F*. Ti goes to a bridging O that isn't bonded to that Zn atom. The Ti–O bond is already made at the path's start, and its forming may have a barrier. The ligand lands beside the reacting atom. Its own record lists a doubt. Its saddle is very loose, or another motion's.", "r²SCAN+rVV10": -1.57, "HSE06-D3(BJ)": -1.47, "rev-vdW-DF2": -1.02, "RPBE": -0.08, "ωB97M-V": -1.55}, {"member": "WOF₄", "note": "O* + WOF₄ → O–WOF₃* + F*. W goes to a bridging O that isn't bonded to that Zn atom. The W–O bond is already made at the path's start, and its forming may have a barrier. No path was converged up to one of its minima, so a higher saddle may lie there. Its own record lists a doubt.", "r²SCAN+rVV10": -1.96, "HSE06-D3(BJ)": -1.97, "rev-vdW-DF2": -1.47, "RPBE": -0.58, "ωB97M-V": -2.05}], "agreement": {"margin": 0.03, "all methods but RPBE": {"on_each_member's_sign": {"agree": 13, "disagree": 0}, "on_each_pair's_order": {"agree": 66, "disagree": 6, "too_close_to_tell": 6}}, "all methods": {"on_each_member's_sign": {"agree": 12, "disagree": 1}, "on_each_pair's_order": {"agree": 59, "disagree": 13, "too_close_to_tell": 6}}, "HSE06-D3(BJ) against r²SCAN+rVV10": {"on_each_member's_sign": {"agree": 13, "disagree": 0}, "on_each_pair's_order": {"agree": 73, "disagree": 1, "too_close_to_tell": 4}, "mean_difference": 0.152, "mean_absolute_difference_as_percent_of_the_mean_size": 9.3, "mean_absolute_difference_in_changes_between_members_as_percent_of_their_mean_size": 11.5}, "rev-vdW-DF2 against r²SCAN+rVV10": {"on_each_member's_sign": {"agree": 13, "disagree": 0}, "on_each_pair's_order": {"agree": 68, "disagree": 3, "too_close_to_tell": 7}, "mean_difference": 0.372, "mean_absolute_difference_as_percent_of_the_mean_size": 22.5, "mean_absolute_difference_in_changes_between_members_as_percent_of_their_mean_size": 20.4}, "ωB97M-V against r²SCAN+rVV10": {"on_each_member's_sign": {"agree": 12, "disagree": 0}, "on_each_pair's_order": {"agree": 60, "disagree": 0, "too_close_to_tell": 6}, "mean_difference": 0.01, "mean_absolute_difference_as_percent_of_the_mean_size": 5.7, "mean_absolute_difference_in_changes_between_members_as_percent_of_their_mean_size": 13.4}, "RPBE against r²SCAN+rVV10": {"on_each_member's_sign": {"agree": 12, "disagree": 1}, "on_each_pair's_order": {"agree": 60, "disagree": 9, "too_close_to_tell": 9}, "mean_difference": 1.22, "mean_absolute_difference_as_percent_of_the_mean_size": 73.6, "mean_absolute_difference_in_changes_between_members_as_percent_of_their_mean_size": 37.6}}}, {"quantity": "the adsorption energy, in eV", "methods_and_checks": ["A model of a step in thermal atomic layer etching. Materials and reagents are varied systematically, so this pair needn't be a known or workable etch. A star marks what is bound to the surface. Each gas is the one written molecule, though some would condense or form dimers, as those of Al and Ga do strongly. Plane-wave PAW DFT on slabs in the DFT code, with no zero-point terms. A learned potential proposed the structures, r²SCAN+rVV10 converged them, and any other method is a single point on those. This sort of step hasn't been checked against measurements on surfaces. RPBE has no dispersion term, so can put a state that dispersion binds, as it does a large adsorbed molecule, far too high. The methods' agreement is therefore also counted without it. A search with twice the effort and another seed led DFT to a highest saddle or a product over 0.1 eV lower in 8 of 28 repeated cases (by up to 1.19 eV), and to another sort of outcome in 3. On bare oxides alone, it found a lower one in 4 of 7. Products in which the halogen has also taken the site of one of the surface's O weren't sought, so the series leave out the few that turned up. "], "members": [{"member": "BF₃", "note": "O* + BF₃ → O–BF₂* + F*. The gas is bound as an adduct, by its B to the surface's O. Its own record lists a doubt.", "r²SCAN+rVV10": -1.9, "HSE06-D3(BJ)": -1.85, "rev-vdW-DF2": -1.57, "RPBE": -0.91, "ωB97M-V": -1.96}, {"member": "CF₄", "note": "O* + CF₄ → O–CF₃* + F*.", "r²SCAN+rVV10": -0.34, "HSE06-D3(BJ)": -0.23, "rev-vdW-DF2": -0.2, "RPBE": 0.18, "ωB97M-V": -0.31}, {"member": "COF₂", "note": "O* + COF₂ → O–COF* + F*. The gas is bound as an adduct, by its C to the surface's O.", "r²SCAN+rVV10": -1.49, "HSE06-D3(BJ)": -1.41, "rev-vdW-DF2": -1.19, "RPBE": -0.45, "ωB97M-V": -1.53}, {"member": "GeF₄", "note": "O* + GeF₄ → O–GeF₃* + F*. The gas is bound as an adduct, by its Ge to the surface's O. Its own record lists a doubt.", "r²SCAN+rVV10": -2.58, "HSE06-D3(BJ)": -2.52, "rev-vdW-DF2": -2.13, "RPBE": -1.32, "ωB97M-V": -2.6}, {"member": "MoF₆", "note": "O* + MoF₆ → O–MoF₅* + F*. The gas is bound as an adduct, by its Mo to the surface's O. Its own record lists a doubt.", "r²SCAN+rVV10": -2.39, "HSE06-D3(BJ)": -2.22, "rev-vdW-DF2": -1.76, "RPBE": -0.65}, {"member": "NbF₅", "note": "O* + NbF₅ → O–NbF₄* + F*. The gas is bound as an adduct, by its Nb to the surface's O.", "r²SCAN+rVV10": -3.02, "HSE06-D3(BJ)": -2.85, "rev-vdW-DF2": -2.35, "RPBE": -1.08, "ωB97M-V": -3.07}, {"member": "PF₅", "note": "O* + PF₅ → O–PF₄* + F*. The gas is bound as an adduct, by its P to the surface's O.", "r²SCAN+rVV10": -2.02, "HSE06-D3(BJ)": -1.99, "rev-vdW-DF2": -1.59, "RPBE": -0.61, "ωB97M-V": -2.14}, {"member": "SF₄", "note": "O* + SF₄ → O–SF₃* + F*. The gas is bound as an adduct, by its S to the surface's O.", "r²SCAN+rVV10": -1.49, "HSE06-D3(BJ)": -1.27, "rev-vdW-DF2": -1.27, "RPBE": -0.46, "ωB97M-V": -1.3}, {"member": "SOF₂", "note": "O* + SOF₂ → O–SOF* + F*.", "r²SCAN+rVV10": -0.96, "HSE06-D3(BJ)": -0.91, "rev-vdW-DF2": -0.77, "RPBE": -0.15, "ωB97M-V": -0.91}, {"member": "SiF₄", "note": "O* + SiF₄ → O–SiF₃* + F*. The gas is bound as an adduct, by its Si to the surface's O. Its own record lists a doubt.", "r²SCAN+rVV10": -1.91, "HSE06-D3(BJ)": -1.92, "rev-vdW-DF2": -1.51, "RPBE": -0.73, "ωB97M-V": -1.99}, {"member": "TaF₅", "note": "O* + TaF₅ → O–TaF₄* + F*. The gas is bound as an adduct, by its Ta to the surface's O. Its own record lists a doubt.", "r²SCAN+rVV10": -3.13, "HSE06-D3(BJ)": -3.02, "rev-vdW-DF2": -2.45, "RPBE": -1.2, "ωB97M-V": -3.26}, {"member": "TiF₄", "note": "O* + TiF₄ → O–TiF₃* + F*. The gas is bound as an adduct, by its Ti to the surface's O. The ligand lands beside the reacting atom. Its own record lists a doubt.", "r²SCAN+rVV10": -2.48, "HSE06-D3(BJ)": -2.31, "rev-vdW-DF2": -1.85, "RPBE": -0.74, "ωB97M-V": -2.46}, {"member": "WOF₄", "note": "O* + WOF₄ → O–WOF₃* + F*. The gas is bound as an adduct, by its W to the surface's O. Its own record lists a doubt.", "r²SCAN+rVV10": -2.59, "HSE06-D3(BJ)": -2.53, "rev-vdW-DF2": -2.11, "RPBE": -1.06, "ωB97M-V": -2.56}], "agreement": {"margin": 0.03, "all methods but RPBE": {"on_each_member's_sign": {"agree": 13, "disagree": 0}, "on_each_pair's_order": {"agree": 74, "disagree": 2, "too_close_to_tell": 2}}, "all methods": {"on_each_member's_sign": {"agree": 12, "disagree": 1}, "on_each_pair's_order": {"agree": 66, "disagree": 9, "too_close_to_tell": 3}}, "HSE06-D3(BJ) against r²SCAN+rVV10": {"on_each_member's_sign": {"agree": 13, "disagree": 0}, "on_each_pair's_order": {"agree": 75, "disagree": 0, "too_close_to_tell": 3}, "mean_difference": 0.0977, "mean_absolute_difference_as_percent_of_the_mean_size": 4.9, "mean_absolute_difference_in_changes_between_members_as_percent_of_their_mean_size": 8.4}, "rev-vdW-DF2 against r²SCAN+rVV10": {"on_each_member's_sign": {"agree": 13, "disagree": 0}, "on_each_pair's_order": {"agree": 74, "disagree": 0, "too_close_to_tell": 4}, "mean_difference": 0.427, "mean_absolute_difference_as_percent_of_the_mean_size": 21.1, "mean_absolute_difference_in_changes_between_members_as_percent_of_their_mean_size": 23.7}, "ωB97M-V against r²SCAN+rVV10": {"on_each_member's_sign": {"agree": 12, "disagree": 0}, "on_each_pair's_order": {"agree": 63, "disagree": 0, "too_close_to_tell": 3}, "mean_difference": -0.015, "mean_absolute_difference_as_percent_of_the_mean_size": 3.4, "mean_absolute_difference_in_changes_between_members_as_percent_of_their_mean_size": 10.1}, "RPBE against r²SCAN+rVV10": {"on_each_member's_sign": {"agree": 12, "disagree": 1}, "on_each_pair's_order": {"agree": 66, "disagree": 7, "too_close_to_tell": 5}, "mean_difference": 1.32, "mean_absolute_difference_as_percent_of_the_mean_size": 65.1, "mean_absolute_difference_in_changes_between_members_as_percent_of_their_mean_size": 56.3}}}, {"quantity": "the reaction energy, in eV", "methods_and_checks": ["A model of a step in thermal atomic layer etching. Materials and reagents are varied systematically, so this pair needn't be a known or workable etch. A star marks what is bound to the surface. Each gas is the one written molecule, though some would condense or form dimers, as those of Al and Ga do strongly. Plane-wave PAW DFT on slabs in the DFT code, with no zero-point terms. A learned potential proposed the structures, r²SCAN+rVV10 converged them, and any other method is a single point on those. This sort of step hasn't been checked against measurements on surfaces. RPBE has no dispersion term, so can put a state that dispersion binds, as it does a large adsorbed molecule, far too high. The methods' agreement is therefore also counted without it. A search with twice the effort and another seed led DFT to a highest saddle or a product over 0.1 eV lower in 8 of 28 repeated cases (by up to 1.19 eV), and to another sort of outcome in 3. On bare oxides alone, it found a lower one in 4 of 7. Products in which the halogen has also taken the site of one of the surface's O weren't sought, so the series leave out the few that turned up. "], "members": [{"member": "BF₃", "note": "O* + BF₃ → O–BF₂* + F*. Its own record lists a doubt.", "r²SCAN+rVV10": -1.51, "HSE06-D3(BJ)": -1.37, "rev-vdW-DF2": -1.23, "RPBE": -0.72, "ωB97M-V": -1.58}, {"member": "CF₄", "note": "O* + CF₄ → O–CF₃* + F*.", "r²SCAN+rVV10": -1.7, "HSE06-D3(BJ)": -1.47, "rev-vdW-DF2": -1.42, "RPBE": -0.79, "ωB97M-V": -1.78}, {"member": "COF₂", "note": "O* + COF₂ → O–COF* + F*.", "r²SCAN+rVV10": -2.39, "HSE06-D3(BJ)": -2.25, "rev-vdW-DF2": -2.1, "RPBE": -1.58, "ωB97M-V": -2.46}, {"member": "GeF₄", "note": "O* + GeF₄ → O–GeF₃* + F*. It's to the product of this one path. Its own record lists a doubt.", "r²SCAN+rVV10": -2.31, "HSE06-D3(BJ)": -2.07, "rev-vdW-DF2": -1.85, "RPBE": -0.94, "ωB97M-V": -2.35}, {"member": "MoF₆", "note": "O* + MoF₆ → O–MoF₅* + F*. Its own record lists a doubt.", "r²SCAN+rVV10": -2.08, "HSE06-D3(BJ)": -1.98, "rev-vdW-DF2": -1.63, "RPBE": -0.8}, {"member": "NbF₅", "note": "O* + NbF₅ → O–NbF₄* + F*.", "r²SCAN+rVV10": -2.69, "HSE06-D3(BJ)": -2.53, "rev-vdW-DF2": -2.07, "RPBE": -0.95, "ωB97M-V": -2.72}, {"member": "PF₅", "note": "O* + PF₅ → O–PF₄* + F*.", "r²SCAN+rVV10": -1.92, "HSE06-D3(BJ)": -1.83, "rev-vdW-DF2": -1.56, "RPBE": -0.85, "ωB97M-V": -2.04}, {"member": "SF₄", "note": "O* + SF₄ → O–SF₃* + F*. It's to the product of this one path. ", "r²SCAN+rVV10": -1.47, "HSE06-D3(BJ)": -1.31, "rev-vdW-DF2": -1.21, "RPBE": -0.48, "ωB97M-V": -1.47}, {"member": "SOF₂", "note": "O* + SOF₂ → O–SOF* + F*.", "r²SCAN+rVV10": -2.21, "HSE06-D3(BJ)": -2.18, "rev-vdW-DF2": -1.86, "RPBE": -1.24, "ωB97M-V": -2.33}, {"member": "SiF₄", "note": "O* + SiF₄ → O–SiF₃* + F*. Its own record lists a doubt.", "r²SCAN+rVV10": -1.45, "HSE06-D3(BJ)": -1.38, "rev-vdW-DF2": -1.12, "RPBE": -0.44, "ωB97M-V": -1.53}, {"member": "TaF₅", "note": "O* + TaF₅ → O–TaF₄* + F*. It's to the lowest product that was found, and not the path's own. Its own record lists a doubt.", "r²SCAN+rVV10": -2.7, "HSE06-D3(BJ)": -2.58, "rev-vdW-DF2": -2.07, "RPBE": -0.96, "ωB97M-V": -2.79}, {"member": "TiF₄", "note": "O* + TiF₄ → O–TiF₃* + F*. The ligand lands beside the reacting atom. In its lowest product the halogen has also taken the site of an O, so its value isn't this step's alone."}, {"member": "WOF₄", "note": "O* + WOF₄ → O–WOF₃* + F*. It's to the lowest product that was found, and not the path's own. Its own record lists a doubt.", "r²SCAN+rVV10": -2.27, "HSE06-D3(BJ)": -2.19, "rev-vdW-DF2": -1.79, "RPBE": -0.87, "ωB97M-V": -2.35}], "agreement": {"margin": 0.03, "all methods but RPBE": {"on_each_member's_sign": {"agree": 12, "disagree": 0}, "on_each_pair's_order": {"agree": 57, "disagree": 4, "too_close_to_tell": 5}}, "all methods": {"on_each_member's_sign": {"agree": 12, "disagree": 0}, "on_each_pair's_order": {"agree": 50, "disagree": 9, "too_close_to_tell": 7}}, "HSE06-D3(BJ) against r²SCAN+rVV10": {"on_each_member's_sign": {"agree": 12, "disagree": 0}, "on_each_pair's_order": {"agree": 60, "disagree": 2, "too_close_to_tell": 4}, "mean_difference": 0.13, "mean_absolute_difference_as_percent_of_the_mean_size": 6.3, "mean_absolute_difference_in_changes_between_members_as_percent_of_their_mean_size": 13.7}, "rev-vdW-DF2 against r²SCAN+rVV10": {"on_each_member's_sign": {"agree": 12, "disagree": 0}, "on_each_pair's_order": {"agree": 59, "disagree": 1, "too_close_to_tell": 6}, "mean_difference": 0.399, "mean_absolute_difference_as_percent_of_the_mean_size": 19.4, "mean_absolute_difference_in_changes_between_members_as_percent_of_their_mean_size": 27.8}, "ωB97M-V against r²SCAN+rVV10": {"on_each_member's_sign": {"agree": 11, "disagree": 0}, "on_each_pair's_order": {"agree": 50, "disagree": 0, "too_close_to_tell": 5}, "mean_difference": -0.0709, "mean_absolute_difference_as_percent_of_the_mean_size": 3.4, "mean_absolute_difference_in_changes_between_members_as_percent_of_their_mean_size": 7.4}, "RPBE against r²SCAN+rVV10": {"on_each_member's_sign": {"agree": 12, "disagree": 0}, "on_each_pair's_order": {"agree": 53, "disagree": 7, "too_close_to_tell": 6}, "mean_difference": 1.17, "mean_absolute_difference_as_percent_of_the_mean_size": 57.0, "mean_absolute_difference_in_changes_between_members_as_percent_of_their_mean_size": 71.7}}}]}